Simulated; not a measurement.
{"formula": "V13Pd3", "space_group": "Amm2", "property": "Bader charges", "method": {"name": "r²SCAN, with Bader's analysis of the density", "program": "our DFT code", "known_error": "In our tests on over 100 crystals, our DFT code's and VASP's mean charges of an element differed by 0.01 e in the median, and by about 0.3 e at most, in perchlorates, where our DFT code's match a calculation with all the electrons."}, "notes": ["Sites are numbered by element in the order of the structure's list, and are given only where an element's atoms differ by 0.05 e or more.", "A Bader charge is not an oxidation state: in a salt it's usually smaller, and in an alloy it also counts how the atoms share the space.", "Our own script averages the atoms' charges, and gives any maximum of the density on a bond between two like atoms of a non-metal or metalloid to those atoms.", "Electrons between the atoms, as in an electride, count as an atom's unless the density has a maximum there."], "caution": "The crystal's structure or ground state is in some doubt; see the notes after the results.", "structure": {"cell": {"a": 6.038, "b": 8.554, "c": 8.407}, "sites": [["V", "2a", 0, 0, 0], ["V", "2a", 0, 0, 0.4822], ["V", "2b", 0.5, 0, 0.0065], ["V", "4c", 0.245, 0, 0.2384], ["V", "4d", 0, 0.237, 0.242], ["V", "4e", 0.5, 0.2506, 0.2411], ["V", "8f", 0.243, 0.2467, 0.9957], ["Pd", "2b", 0.5, 0, 0.4818], ["Pd", "4c", 0.2425, 0, 0.7504]], "relaxed_in": "r²SCAN", "starting_structure": "a guess, made by putting other elements into another crystal's structure, and relaxing or resizing it with learned potentials"}, "values": {"mean_charges_e": {"V": 0.3, "Pd": -1.28}, "charges_of_unlike_sites_e": {"V1": 0.27, "V2": 0.37, "V3": 0.25, "V4": 0.16, "V5": 0.24, "V6": 0.44, "V7": 0.32}, "mean_basin_volumes_Å3": {"V": 12.4, "Pd": 18.8}}, "ground_state": {"method": "r²SCAN", "program": "our DFT code", "energy_above_hull_meV_per_atom": 8, "magnetic_order": "antiferromagnetic"}, "notes_on_the_results": {"notes": ["The remaining notes are on the crystal's structure and ground state.", "DFT often gives a metal weak moments that the real one lacks, so this one's may not be real."]}, "run_times": {"this_property": ["Our DFT code, r²SCAN single point with Bader charges (32 atoms, 192 k-points, spin-polarised): 4.2 min on 16 vCPUs (AMD EPYC)."]}}